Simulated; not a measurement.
{"formula": "FrPd2Cl8", "space_group": "P2/m", "property": "Bader charges", "method": {"name": "r²SCAN+rVV10, with Bader's analysis of the density", "program": "our DFT code", "known_error": "In our tests on over 100 crystals, our DFT code's and VASP's mean charges of an element differed by 0.01 e in the median, and by about 0.3 e at most, in perchlorates, where our DFT code's match a calculation with all the electrons."}, "notes": ["Sites are numbered by element in the order of the structure's list, and are given only where an element's atoms differ by 0.05 e or more.", "A Bader charge is not an oxidation state: in a salt it's usually smaller, and in an alloy it also counts how the atoms share the space.", "Our own script averages the atoms' charges, and gives any maximum of the density on a bond between two like atoms of a non-metal or metalloid to those atoms.", "Electrons between the atoms, as in an electride, count as an atom's unless the density has a maximum there.", "The values leave out spin–orbit coupling.", "The remaining notes are on the crystal's structure and ground state.", "Nearly all the compounds of Fr from which the hull is built are copies of like elements' compounds, so a missing competing phase is likelier than usual."], "caution": "The crystal's structure or ground state is in some doubt; see the notes after the results.", "values": {"mean_charges_e": {"Fr": 0.9, "Pd": 0.97, "Cl": -0.36}, "charges_of_unlike_sites_e": {"Cl1": -0.34, "Cl2": -0.4, "Cl3": -0.27, "Cl4": -0.41}, "mean_basin_volumes_Å3": {"Fr": 42.2, "Pd": 13.3, "Cl": 28.3}}, "structure": {"cell": {"a": 6.4, "b": 4.863, "c": 10.182, "beta": 93.72}, "sites": [["Fr", "1a", 0, 0, 0], ["Pd", "2n", 0.4473, 0.5, 0.6639], ["Cl", "2m", 0.468, 0, 0.6878], ["Cl", "2n", 0.1409, 0.5, 0.7682], ["Cl", "2n", 0.2536, 0.5, 0.4603], ["Cl", "2n", 0.3575, 0.5, 0.138]], "relaxed_in": "r²SCAN+rVV10", "starting_structure": "a guess, made by putting other elements into another crystal's structure, with its cell estimated from like compounds, by learned potentials and a fit to DFT's volumes"}, "ground_state": {"method": "r²SCAN+rVV10", "program": "our DFT code", "energy_above_hull_meV_per_atom": 75, "magnetic_order": "none"}, "notes_on_the_results": {"notes": ["The basins leave out 7% of the cell, where the density is under 0.001 electrons per bohr³.", "The remaining notes are on the crystal's structure and ground state.", "In our runs, under 1% of the halogen-rich crystals that began from a measured structure were metals without moments. So the real crystal may distort, split its valences or take moments, and have a gap, though HSE06 seldom opened one in such a metal's own structure."]}, "run_times": {"this_property": ["Our DFT code, r²SCAN+rVV10 single point with Bader charges (11 atoms, 280 k-points): 26 s on 16 vCPUs (Intel Xeon)."]}}